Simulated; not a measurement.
{"series": "Selective deposition: Mo(MeCp)(CO)₂(NO) [dicarbonyl(methylcyclopentadienyl)(nitrosyl)molybdenum] on a layer of SiMe₃(NMe₂) [(dimethylamino)trimethylsilane] on each surface", "what_changes": "the surface", "about": "These values are gathered from the members' own records, and the series may have further members that aren't given here. A pair of members is compared in the methods that have both. The methods disagree on it if two put it in opposite orders, each by more than any stated margin, and it's otherwise too close to tell if one is within that margin. Signs are counted likewise. A percentage is null where the mean size is within the margin. Agreement between methods doesn't show that they're right.", "quantities": [{"quantity": "the whole precursor's adsorption energy on the full layer, in eV", "methods_and_checks": ["Plane-wave PAW DFT on slabs in the DFT code. Learned potentials proposed the structures, r²SCAN+rVV10 converged them, and any other method is a single point on those. Energies have no zero-point terms. Each member has the fastest of its searched reactions, by transition-state theory at 250 °C and 10 Pa, so the sort can change along the series. A product can fall back until its by-product leaves, or until a further step uses it up, which is assumed to take a second. An H atom that splits off an arriving molecule on a metal is assumed not to return. The layer is one packing in a small periodic cell, on an ideal slab, and a missing molecule repeats in every cell. A real layer has a range of gaps, and boundaries and dirt, and can spread aside to make room. A co-reactant can also change it, as by hydrolysing a silane's remaining ligands. So these numbers don't say whether a real film grows. No barrier in a layer has been checked against a measurement. Forty cases on layers were searched again, from another seed and with twice the effort. In r²SCAN+rVV10, 76 bound states moved by 0.06 eV on average (5% of the binding), and three were lower by 0.2 to 0.9 eV. 126 reactions' tops moved by 0.15 eV (13% of their mean distance from the gas's level): 12 were lower by 0.2 to 1.3 eV, and 14 higher by 0.2 to 1.0. So the fastest rate at 250 °C moved over a hundredfold on 17 of 75 faces. Both searches share their potentials and their rules for sites, and can miss the same path. These are calculated steps on ideal slabs, and no forecast of whether or where a film grows, even where the methods agree. A rule that we built on such steps called 22 of 50 published cases of selective deposition rightly (44%), where always saying “no selectivity” gets 25."], "members": [{"member": "amorphous SiO₂ with 4.1 OH per nm²", "r²SCAN+rVV10": -0.57, "rev-vdW-DF2": -0.5, "optB88-vdW": -0.77, "HSE06-D3(BJ)": -0.65, "ωB97M-V": -0.67}, {"member": "bare Mo(110)", "note": "It binds more strongly beyond a barrier to its entry.", "r²SCAN+rVV10": -0.53, "rev-vdW-DF2": -0.43, "optB88-vdW": -0.66}, {"member": "bare W(110)", "r²SCAN+rVV10": -0.58, "rev-vdW-DF2": -0.52, "optB88-vdW": -0.77}]}, {"quantity": "the energy of the fastest reaction's top on the full layer, from the reactants, in eV", "methods_and_checks": ["Plane-wave PAW DFT on slabs in the DFT code. Learned potentials proposed the structures, r²SCAN+rVV10 converged them, and any other method is a single point on those. Energies have no zero-point terms. Each member has the fastest of its searched reactions, by transition-state theory at 250 °C and 10 Pa, so the sort can change along the series. A product can fall back until its by-product leaves, or until a further step uses it up, which is assumed to take a second. An H atom that splits off an arriving molecule on a metal is assumed not to return. The layer is one packing in a small periodic cell, on an ideal slab, and a missing molecule repeats in every cell. A real layer has a range of gaps, and boundaries and dirt, and can spread aside to make room. A co-reactant can also change it, as by hydrolysing a silane's remaining ligands. So these numbers don't say whether a real film grows. No barrier in a layer has been checked against a measurement. Forty cases on layers were searched again, from another seed and with twice the effort. In r²SCAN+rVV10, 76 bound states moved by 0.06 eV on average (5% of the binding), and three were lower by 0.2 to 0.9 eV. 126 reactions' tops moved by 0.15 eV (13% of their mean distance from the gas's level): 12 were lower by 0.2 to 1.3 eV, and 14 higher by 0.2 to 1.0. So the fastest rate at 250 °C moved over a hundredfold on 17 of 75 faces. Both searches share their potentials and their rules for sites, and can miss the same path. These are calculated steps on ideal slabs, and no forecast of whether or where a film grows, even where the methods agree. A rule that we built on such steps called 22 of 50 published cases of selective deposition rightly (44%), where always saying “no selectivity” gets 25."], "members": [{"member": "amorphous SiO₂ with 4.1 OH per nm²", "note": "Mo(MeCp)(CO)₂(NO) → Mo(MeCp)(CO)(NO)* + CO.", "r²SCAN+rVV10": 1.82, "rev-vdW-DF2": 2.17, "optB88-vdW": 1.65, "HSE06-D3(BJ)": 1.91, "ωB97M-V": 1.18}, {"member": "bare Mo(110)", "note": "Mo(MeCp)(CO)₂(NO) → O* + C₈H₇MoNO₂*. Its top is a constrained structure, and no saddle. Somewhere on its path inhibitors have moved across the face, with no barrier calculated for that.", "r²SCAN+rVV10": -0.26, "rev-vdW-DF2": -0.08, "optB88-vdW": -0.3}, {"member": "bare W(110)", "note": "Mo(MeCp)(CO)₂(NO) → O* + C₈H₇MoNO₂*. Its top is a constrained structure, and no saddle. Somewhere on its path inhibitors have moved across the face, with no barrier calculated for that.", "r²SCAN+rVV10": -0.14, "rev-vdW-DF2": 0.15, "optB88-vdW": -0.07}]}, {"quantity": "the whole precursor's adsorption energy on the layer with one molecule missing, in eV", "methods_and_checks": ["Plane-wave PAW DFT on slabs in the DFT code. Learned potentials proposed the structures, r²SCAN+rVV10 converged them, and any other method is a single point on those. Energies have no zero-point terms. Each member has the fastest of its searched reactions, by transition-state theory at 250 °C and 10 Pa, so the sort can change along the series. A product can fall back until its by-product leaves, or until a further step uses it up, which is assumed to take a second. An H atom that splits off an arriving molecule on a metal is assumed not to return. The layer is one packing in a small periodic cell, on an ideal slab, and a missing molecule repeats in every cell. A real layer has a range of gaps, and boundaries and dirt, and can spread aside to make room. A co-reactant can also change it, as by hydrolysing a silane's remaining ligands. So these numbers don't say whether a real film grows. No barrier in a layer has been checked against a measurement. Forty cases on layers were searched again, from another seed and with twice the effort. In r²SCAN+rVV10, 76 bound states moved by 0.06 eV on average (5% of the binding), and three were lower by 0.2 to 0.9 eV. 126 reactions' tops moved by 0.15 eV (13% of their mean distance from the gas's level): 12 were lower by 0.2 to 1.3 eV, and 14 higher by 0.2 to 1.0. So the fastest rate at 250 °C moved over a hundredfold on 17 of 75 faces. Both searches share their potentials and their rules for sites, and can miss the same path. These are calculated steps on ideal slabs, and no forecast of whether or where a film grows, even where the methods agree. A rule that we built on such steps called 22 of 50 published cases of selective deposition rightly (44%), where always saying “no selectivity” gets 25."], "members": [{"member": "amorphous SiO₂ with 4.1 OH per nm²", "r²SCAN+rVV10": -0.72, "rev-vdW-DF2": -0.66, "optB88-vdW": -0.95, "HSE06-D3(BJ)": -0.8, "ωB97M-V": -0.79}, {"member": "bare Mo(110)", "r²SCAN+rVV10": -6.87, "rev-vdW-DF2": -6.23, "optB88-vdW": -6.19}, {"member": "bare W(110)", "r²SCAN+rVV10": -6.23, "rev-vdW-DF2": -5.53, "optB88-vdW": -5.54}]}, {"quantity": "the energy of the fastest reaction's top on the layer with one molecule missing, from the reactants, in eV", "methods_and_checks": ["Plane-wave PAW DFT on slabs in the DFT code. Learned potentials proposed the structures, r²SCAN+rVV10 converged them, and any other method is a single point on those. Energies have no zero-point terms. Each member has the fastest of its searched reactions, by transition-state theory at 250 °C and 10 Pa, so the sort can change along the series. A product can fall back until its by-product leaves, or until a further step uses it up, which is assumed to take a second. An H atom that splits off an arriving molecule on a metal is assumed not to return. The layer is one packing in a small periodic cell, on an ideal slab, and a missing molecule repeats in every cell. A real layer has a range of gaps, and boundaries and dirt, and can spread aside to make room. A co-reactant can also change it, as by hydrolysing a silane's remaining ligands. So these numbers don't say whether a real film grows. No barrier in a layer has been checked against a measurement. Forty cases on layers were searched again, from another seed and with twice the effort. In r²SCAN+rVV10, 76 bound states moved by 0.06 eV on average (5% of the binding), and three were lower by 0.2 to 0.9 eV. 126 reactions' tops moved by 0.15 eV (13% of their mean distance from the gas's level): 12 were lower by 0.2 to 1.3 eV, and 14 higher by 0.2 to 1.0. So the fastest rate at 250 °C moved over a hundredfold on 17 of 75 faces. Both searches share their potentials and their rules for sites, and can miss the same path. These are calculated steps on ideal slabs, and no forecast of whether or where a film grows, even where the methods agree. A rule that we built on such steps called 22 of 50 published cases of selective deposition rightly (44%), where always saying “no selectivity” gets 25."], "members": [{"member": "amorphous SiO₂ with 4.1 OH per nm²", "note": "O–H* + Mo(MeCp)(CO)₂(NO) → O–Mo(CO)₂(NO)* + MeCpH. Its top is a constrained structure, and no saddle. Somewhere on its path other bonds changed too, or an inhibitor was pushed up.", "r²SCAN+rVV10": 0.49, "rev-vdW-DF2": 0.71, "optB88-vdW": 0.24, "HSE06-D3(BJ)": 0.56, "ωB97M-V": 0.5}, {"member": "bare Mo(110)", "note": "Mo(MeCp)(CO)₂(NO) → its products* (N–O parted). It's taken to have no barrier, which DFT didn't test."}, {"member": "bare W(110)", "note": "Mo(MeCp)(CO)₂(NO) → O* + C₈H₇MoNO₂*. It's taken to have no barrier, which DFT didn't test."}]}]}